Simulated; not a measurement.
{"property": "local vibrational modes of a defect", "host": "zinc-blende GaSb", "formula": "GaSb", "defect": "Ga on a site of Sb paired with an interstitial H", "symbol": "Ga_Sb–H_i", "charge": "-1", "space_group_of_the_host": "F-43m", "series": ["Local modes of an interstitial H paired with another defect, in zinc-blende GaSb", "Local modes of Ga_Sb–H_i in zinc-blende GaSb, by charge", "Local modes of Ga_Sb–H_i(-1) across hosts"], "method": "Every value is calculated by DFT, and not measured, in the plane-wave PAW program VASP 6.6.1, and is in the meta-GGA r²SCAN unless it's under another method's name. The cell has 64 sites, on the lattice of r²SCAN in our DFT code, with a shifted 2×2×2 k-mesh, a cutoff of 500 eV and the PAW files Ga_d_GW, H_GW and Sb_GW. Its charge has a uniform background, and its forces no correction for that. Each run began with a rough one in PBEsol, from neutral atoms, whose mismatch in charge can set off a BRMIX warning there. The form and spin that it starts from were the lowest at this charge in HSE06, in a search of many sites, shapes and spins in our DFT code, on an earlier build, in which this charge is stable for some Fermi levels. That leaves out states whose carrier spreads into the host's bands. Such a search misses a lower form in about 4% of cases. r²SCAN relaxed that start, and moved the light atom (H#1) by ±0.02 Å along three axes. The other force constants began as the perfect supercell's in r²SCAN, with guessed springs for new bonds. Those that a local mode needs were then calculated, by further moves along it, until at least 95% of it lay along calculated moves. That analysis is by our own code. To compare methods, r²SCAN, the screened hybrid HSE06 and the GGAs PBEsol and RPBE were each set to relax the defect in a cell of 64 sites with one k-point, and to move it there along the highest of those modes, up to three (only the highest of a degenerate set), allowing for a small change in their shape. All keep that one lattice. Each method's own would change its values. A stretch's anharmonic levels solve Schrödinger's equation on r²SCAN's curve along that mode alone. That leaves out its coupling to bends, rotation and the neighbours' own motion, which matters most for H between two atoms or in a strong hydrogen bond. There is no dispersion term, spin–orbit coupling, temperature or zero-point expansion of the lattice.", "lab_check": "For modes of H, r²SCAN passed a check against 43 measured lines, mostly stretches, in Si, Ge, III–V and II–VI compounds and oxides. Taking the anharmonic fundamental where one is given, it was 3.3% off on average and 12% at worst, and its changes between defects in one host were 15% off, with the right sign in all 61 that were over 3%. Ten of those stretches have only a harmonic value, which was 5% too high on average. With the same anharmonic shifts, HSE06 was about 4% off (mostly too high), PBEsol 6% (mostly too low) and RPBE 3%. Over both H and heavier atoms, 45 isotope shifts were 4.6% off. Most of the measured lines were read in abstracts, reviews and tables, and no mode in a gap of the host's bands was among them.", "known_error": "No larger cell was tried in this host. In silicon, a cell of this size with this k-mesh mostly gave wavenumbers up to 3% lower than one of 216 sites, and another structure for H beside Pt or Ag. Harder PAW files at 950 eV changed 115 defects' modes by 0.5% on average and 7% at most. Moving every atom changed three defects' by at most 0.2%. A mode near a band's edge can count as local in one cell and not in another, and one can be missed if it's weakly localised, above all in a gap, or if it lies mostly on a displaced neighbour. Under 1,000 cm⁻¹ HSE06's values, which come from its forces, are now and then rough. ", "definitions": "A local mode here lies outside the perfect crystal's phonon bands (over 1% above their top, or in a gap and 2.5% clear of them), and has at least 30% of its kinetic energy on the light atoms and their neighbours. The defect's other atoms may have modes of their own, which are given apart, and only where they were calculated and lie over 2% above the bands. The point group is that of the atoms within about 3 Å of the defect, to 0.05 Å. Modes that it makes degenerate are given as one, at their mean, since the cell's shape and its k-points can split them, and can lower the point group too. Wavenumbers are harmonic unless they're called anharmonic, and are for each element's commonest isotope. Whether a mode shows in infrared absorption or Raman scattering isn't calculated. A light atom's force constants and own wavenumbers are with every other atom held, along its three principal axes, and aren't lines of a spectrum. Its quartiles are those of the wavenumbers among which its kinetic energy along that axis is shared once all atoms move. Inside the host's bands these are rough, since they rest mostly on the perfect crystal's force constants, and are no sharp lines. A small v is a vacancy.", "notes": ["PBEsol has no value for a mode that may mix strongly with others in that method, or that it found unstable."], "structure_in_r²SCAN": {"shape": "One H lies between the sites, with 2 Ga at 1.62 to 1.70 Å. One Ga lies 0.37 Å from a 4-fold site of Sb, with 1 H at 1.70 Å and 3 Ga at 2.42 Å. Those two atoms are 1.70 Å apart.", "point_group": "Cs, but within 0.15 Å of C3v", "atoms_Å": {"H#1": "0.000 0.000 0.000", "Ga#2": "-0.950 -0.903 -0.951", "Ga#3": "0.962 1.014 0.962", "Ga#4": "2.214 -0.638 2.212", "Ga#5": "-0.696 2.259 2.208", "Ga#6": "2.210 2.259 -0.694"}, "largest_force_left_eV/Å": 0.009}, "electrons_in_r²SCAN": {"net_spin_μB": 0, "least_gap_within_one_spin_at_the_k_point_eV": 0.89, "energies_of_other_net_spins_above_it_unrelaxed_with_64_sites_and_one_k_point_eV": {"2 μB": 0.92}}, "top_of_the_host's_phonon_bands_in_r²SCAN": "232 cm⁻¹, from the force constants of a perfect cell of 216 sites. Those lack the long-range field of the longest longitudinal optical waves, which may lie higher, or in a gap. Without that field a gap among the optical bands can also close, and a mode in it then isn't listed.", "local_modes": [{"r²SCAN_wavenumber_cm⁻¹": 1973, "degeneracy": 1, "lies": "750% above the host's phonon bands", "motion": "H#1 moves to and fro between Ga#2 and Ga#3, lengthening one distance as it shortens the other: an asymmetric stretch.", "shares_of_its_kinetic_energy": {"H#1": 0.99}, "moves_for_a_longest_of_1": {"H#1": "0.58 0.58 0.58"}, "changes_of_bonds_with_those_moves": {"H#1–Ga#2": 1.01, "H#1–Ga#3": -1.0}, "direction_of_H#1's_move": "0° from a ⟨111⟩ direction", "isotopes_in_r²SCAN": [{"change": "D in place of H at H#1", "wavenumber_cm⁻¹": 1400, "shift_cm⁻¹": -573.5, "ratio_of_H's_to_D's": 1.41}], "anharmonic_in_r²SCAN": {"fundamental_cm⁻¹": "not given, as the stretch pulls on the neighbours too hard for one coordinate to describe it, which makes its harmonic value rough too", "change_in_Ga#2–H#1_in_Å_and_energy_in_eV": ["-0.332 1.070", "-0.166 0.221", "0.000 0.000", "0.166 0.196", "0.332 0.872"]}, "by_method_with_64_sites_and_one_k_point_cm⁻¹": {"r²SCAN": 1941, "HSE06": 1918, "PBEsol": 1813, "RPBE": 1788}, "methods'_range_as_%_of_their_mean": 8.2}, {"r²SCAN_wavenumber_cm⁻¹": 310, "degeneracy": 1, "lies": "33% above the host's phonon bands", "motion": "H#1 moves across its bonds to Ga#2 and Ga#3: a bend, or wag.", "shares_of_its_kinetic_energy": {"H#1": 0.86, "Ga#3": 0.03, "Ga#4": 0.03}, "moves_for_a_longest_of_1": {"H#1": "0.38 -0.82 0.43"}, "direction_of_H#1's_move": "20° from a ⟨111⟩ direction", "isotopes_in_r²SCAN": [{"change": "D in place of H at H#1", "no_value": "It then mixes with other modes, or no longer counts as local."}], "note": "In a cell of 64 sites with one k-point it changed its shape, or by over 6%, so its value is less sure, and the methods aren't compared on it."}, {"r²SCAN_wavenumber_cm⁻¹": 309, "degeneracy": 1, "lies": "33% above the host's phonon bands", "motion": "H#1 moves across its bonds to Ga#2 and Ga#3: a bend, or wag.", "shares_of_its_kinetic_energy": {"H#1": 0.89, "Ga#3": 0.02}, "moves_for_a_longest_of_1": {"H#1": "0.72 -0.03 -0.69"}, "direction_of_H#1's_move": "2° from a ⟨110⟩ direction", "isotopes_in_r²SCAN": [{"change": "D in place of H at H#1", "no_value": "It then mixes with other modes, or no longer counts as local."}], "note": "In a cell of 64 sites with one k-point it changed its shape, or by over 6%, so its value is less sure, and the methods aren't compared on it."}, {"r²SCAN_wavenumber_cm⁻¹": 273, "degeneracy": 1, "lies": "18% above the host's phonon bands", "motion": "It's mostly a motion of other atoms, with under a tenth of its kinetic energy on H#1.", "shares_of_its_kinetic_energy": {"Ga#3": 0.46, "Ga#5": 0.32, "Ga#6": 0.12, "Ga#4": 0.04, "H#1": 0.03}, "moves_for_a_longest_of_1": {"H#1": "0.80 -0.26 -0.54", "Ga#3": "-0.37 0.13 0.25", "Ga#4": "0.06 -0.10 0.06", "Ga#5": "0.29 -0.17 -0.18", "Ga#6": "0.11 0.11 -0.18"}, "isotopes_in_r²SCAN": [{"change": "D in place of H at H#1", "no_value": "It then mixes with other modes, or no longer counts as local."}]}, {"r²SCAN_wavenumber_cm⁻¹": 272, "degeneracy": 1, "lies": "17% above the host's phonon bands", "motion": "It's mostly a motion of other atoms, with under a tenth of its kinetic energy on H#1.", "shares_of_its_kinetic_energy": {"Ga#3": 0.46, "Ga#4": 0.26, "Ga#6": 0.2, "H#1": 0.03}, "moves_for_a_longest_of_1": {"H#1": "0.13 -0.77 0.63", "Ga#3": "-0.05 0.39 -0.28", "Ga#4": "0.17 -0.28 0.17", "Ga#5": "0.06 -0.04 -0.04", "Ga#6": "-0.15 -0.15 0.24"}, "isotopes_in_r²SCAN": [{"change": "D in place of H at H#1", "no_value": "It then mixes with other modes, or no longer counts as local."}]}], "light_atoms_in_r²SCAN": [{"atom": "H#1", "neighbours_Å": {"Ga#2": 1.619, "Ga#3": 1.696}, "angle_between_them_°": 177, "principal_axes": [{"axis": "-0.58 -0.58 -0.58", "force_constant_eV/Å²": 14.4, "own_wavenumber_cm⁻¹": 1968, "quartiles_cm⁻¹": [1970, 1970, 1970]}, {"axis": "-0.72 0.03 0.69", "force_constant_eV/Å²": 0.33, "own_wavenumber_cm⁻¹": 299, "quartiles_cm⁻¹": [310, 310, 310]}, {"axis": "0.38 -0.82 0.44", "force_constant_eV/Å²": 0.33, "own_wavenumber_cm⁻¹": 297, "quartiles_cm⁻¹": [310, 310, 310]}], "harmonic_zero_point_energy_saved_by_D_meV": 46}], "bonds_by_method_with_64_sites_and_one_k_point_Å": {"H#1–Ga#2": {"r²SCAN": 1.623, "HSE06": 1.624, "PBEsol": 1.642, "RPBE": 1.645}}, "host_crystal": {"primitive_cell_Å": ["3.0663 -3.0663 0.0000", "-3.0662 0.0000 -3.0659", "3.0663 3.0663 0.0000"], "supercell_matrices": {"64 sites": [[2, 4, 2], [2, 0, 2], [2, 0, -2]]}}, "run_times": ["r²SCAN relaxation, force constants and local modes, in VASP, in the small cell, on a 2×2×2 k-mesh (65 atoms): 5,600 s on 32 vCPUs (AMD EPYC).", "r²SCAN relaxation and displacements, in VASP, in the small cell (65 atoms): 1,562 s on 16 vCPUs (Intel Xeon).", "HSE06 relaxation and displacements, in VASP, in the small cell (65 atoms): 2,417 s on 32 vCPUs (Intel Xeon).", "PBEsol relaxation and displacements, in VASP, in the small cell (65 atoms): 642 s on 16 vCPUs (Intel Xeon).", "RPBE relaxation and displacements, in VASP, in the small cell (65 atoms): 661 s on 16 vCPUs (Intel Xeon).", "r²SCAN single point at another spin, in VASP, in the small cell (65 atoms): 237 s on 32 vCPUs (AMD EPYC)."]}